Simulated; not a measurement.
{"reaction": "IrCp(CO) + HI → IrHCpI(CO)", "what": "Oxidative addition in the gas: the metal inserts into the I–H bond of HI.", "abbreviations": {"Cp": "cyclopentadienyl, C5H5"}, "about": "One reaction of two uncharged molecules in the gas. The first is a precursor for atomic layer or chemical vapour deposition, a fragment of one or the product of its earlier exchanges, and the other a co-reactant, etchant, by-product or radical that it may meet. Such reactions run where doses overlap, and are only analogues of those on a surface. The reaction was listed by rule, so the same pair may react faster in another way, and its molecules may never have been made. Each is taken as a monomer, though some, such as BH3 and many of Al's, dimerise. Formulas show which atoms are joined, and no multiple bonds.", "method": {"program": "PySCF 2.15.1, in Gaussian basis sets with density fitting. Elements beyond Kr have scalar-relativistic core potentials, and lighter ones no relativity.", "search": "The learned potential OrbMol-v2 searched each molecule's shapes, conformers and spins. It sought the path from random guesses with the bonds half made, and by drawing the free molecules together, and followed each saddle down on both sides. Isomers of one complex are taken to interconvert freely.", "structures": "The lowest few forms of each molecule and the lowest path's saddles were relaxed in ωB97X-D3(BJ), in def2-TZVP with def2-SVP on C and H. So were that path's intermediates, and the reactants' complex and the deepest one where the potential binds them by over 34 kJ/mol, in one whole spin. That functional also gave the harmonic vibrations (by finite differences), the dipoles, the Mayer bond orders and the Hirshfeld charges, whose free atoms are spherical, spin-restricted Hartree–Fock ones.", "energies": "Single points on those structures in def2-TZVPD, with no counterpoise correction. ωB97M-V is the main method, and each molecule has the spin that is lowest in it. Open shells are unrestricted, and so is a singlet saddle, pair's complex or molecule with a partly filled d shell, where ωB97X-D3(BJ) finds that lower. Those states were tested for stability only in that functional, from which the others start. The d⁰ molecules of Cr, Ru and Os were tested too, unless a doubt says otherwise, but are taken as open shells only where all four functionals prefer that by 8 kJ/mol or more, since exact exchange favours it. Other singlet molecules are restricted and untested. r²SCAN has no exact exchange, and usually puts barriers too low. Spin–orbit coupling is left out, but for the levels of free O, OH and halogen atoms, which are from separate first-order PBE0 runs in our DFT code.", "CCSD(T)": "On restricted Hartree–Fock orbitals with a frozen core, in def2-TZVPP, plus MP2's change on going to def2-QZVPP. It isn't extrapolated to a complete basis. Transition metals' outer s and p shells, and the d shells of Ga to Br and In to I, are correlated in these valence bases with no counterpoise correction, which overbinds their saddles and complexes (by up to 26 kJ/mol, or 39%, in a few tests in MP2).", "thermal_terms": "Ideal gases at 1 bar, of rigid rotors with unscaled harmonic vibrations, each in one conformer. The entropy of modes under about 100 cm⁻¹ is damped by Grimme's formula. All the methods share these terms.", "rates": "Transition-state theory from the free reactants over each saddle, with Eckart's tunnelling. That is in series with their meeting, as hard spheres 5 Å across, and with the products' parting, by detailed balance with such a meeting (or for a single product, with its falling apart at kT/h). They're forward rates, in the limit of high pressure, with any complex in a steady state. An error of 10 kJ/mol changes one eightfold at 300 °C. The shared entropies' error can be tenfold too, and isn't in the spread."}, "known_errors": ["Against measurements on small molecules, ωB97M-V missed three of our five marks. Its reaction enthalpies are off by 7 kJ/mol on average (8%) in 27 cases with no transition metal, which passed, and by 20 (24%) in 14 with one, which missed. Its 16 rates of abstraction are off threefold on average, which passed. Its 12 other rates are off twentyfold, and their changes between like cases by 106%, which missed. The worst are its only two of transition metals: Ti(NMe2)4 with NH3 is ten million times too slow, for no known reason, and Fe(CO)4 with H2, which changes spin, 20,000 times too fast. Its 20 activation energies are off by 7 kJ/mol (42%), which missed. In that order CCSD(T), which lacks that Ti case, is off by 6%, 16%, elevenfold, eightfold and 21%. Four more cases have no calculated rate. Nearly all the rates are of silanes and germanes, and none is of Mo, W, Ru, Rh or Ir, nor of an exchange between centres, a silylation, an addition to an oxo or a transfer of O.", "In 47 random cases with a rate, most of them small, a separate search from other random starts gave one over ten times higher in 1 (2%), by 300,000 times, and over ten times lower in 2.", "DFT refines only the potential's lowest saddle for a stage, unless that fails. "], "molecules": {"IrCp(CO)": {"spin": "triplet", "other_spins_over_it_kJ_mol": {"singlet, as one determinant that mixes spins (⟨S²⟩ is 0.56 in ωB97M-V), so the pure spin's gap can be twice this": {"ωB97M-V": 9.7, "PW6B95-D3(BJ)": 6.1, "PBE0-D3(BJ)": 8.6, "r²SCAN-D4": 11.7}}, "charges_e": ["Ir +0.03"], "dipole_D": 2.92, "symmetry_number": 1}, "HI": {"spin": "singlet", "reacting_bonds": ["I–H 1.61 Å, order 0.99"], "charges_e": ["I -0.06"], "dipole_D": 0.51, "symmetry_number": 1}, "IrHCpI(CO)": {"spin": "singlet", "reacting_bonds": ["Ir–I 2.62 Å, order 0.79", "Ir–H 1.58 Å, order 0.86"], "charges_e": ["Ir +0.10"], "dipole_D": 5.81, "symmetry_number": 1}}, "the_parted_bond_in_the_product": "I–H 2.88 Å, order 0.03", "reaction_enthalpy_at_298_K_kJ_mol": {"ωB97M-V": -285.7, "PW6B95-D3(BJ)": -280.5, "PBE0-D3(BJ)": -286.0, "r²SCAN-D4": -276.9, "CCSD(T)": -302.7, "range": "25.8 kJ/mol, 9% of their mean size", "signs": "agree"}, "of_which_zero_point_kJ_mol": 14.5, "reaction_entropy_at_298_K_J_mol_K": -161.8, "ωB97M-V_reaction_free_energy_at_1_bar_kJ_mol": {"100 °C": -225.0, "200 °C": -208.3, "300 °C": -191.5, "400 °C": -174.8}, "paths": [{"whole_spin": "singlet", "tries": 80, "path": "The lowest found. A lower one may exist.", "stages": [{"no_barrier": "On the potential the free reactants can fall together into the product with no barrier. ωB97X-D3(BJ) single points at 25 places on that approach, from +11 to -331 kJ/mol over those molecules in their lowest spins, show none over 4 kJ/mol, though one between two of them wouldn't show, and that functional and basis tend to bind more than ωB97M-V does."}]}, {"whole_spin": "triplet", "tries": 280, "path": "The lowest found, which DFT didn't confirm whole, so it has no rate. A lower one may exist.", "another_search": "Those tries were in two searches, of which the other found no path.", "stages": [{"no_saddle_in_DFT": "The potential has one between the reactants' complex and the product. DFT converged one from it, but its descents didn't reach those minima.", "electronic_energy_of_the_potentials_saddle_over_the_free_reactants_kJ_mol": {"ωB97M-V": -4.5, "PW6B95-D3(BJ)": -5.8, "PBE0-D3(BJ)": -2.5, "r²SCAN-D4": 0.0, "range": "5.8 kJ/mol, of values near zero", "signs": "too near zero to tell"}}]}], "rates": {"whole_spin": "singlet", "no_saddle": "The methods enter only by the reaction's free energy, so their agreement says nothing of the rate's error.", "°C": [100, 200, 300, 400], "log10_rate_constant_cm3_per_molecule_and_s": {"hard spheres": [-9.6, -9.6, -9.5, -9.5]}, "ωB97M-V_log10_chance_per_collision": [0.0, 0.0, 0.0, 0.0], "ωB97M-V_limited_at_300_°C_by": "the reactants' meeting, so this is only a ceiling, and the need to line up can make the real rate far lower"}, "doubts": ["A single product has to lose its energy in collisions, so at a reactor's low pressure the rate can be far lower, or the product may fall apart in another way.", "An open 5d shell has strong spin–orbit coupling, which is left out, and can move these energies by tens of kJ/mol.", "Some of these results are doubtful; see the notes after them."], "notes_on_the_results": {"doubts": ["The rate is the singlet path's, which the reactants in their lowest spins can reach only by a change of spin. That crossing wasn't calculated, and can make it far slower."]}, "run_times": ["search over shapes, conformers and spins, with the learned potential OrbMol-v2, 3 runs (2 to 15 atoms): 7 to 67 s each on 4 vCPUs (Intel Xeon).", "ωB97X-D3(BJ) relaxations and vibrations, and single points in four functionals, in PySCF, 2 runs (13 to 15 atoms): 1,634 to 1,896 s each on 8 vCPUs (AMD EPYC).", "ωB97X-D3(BJ) relaxations and vibrations, and single points in four functionals, in PySCF (2 atoms): 11 s on 4 vCPUs (AMD EPYC).", "search for a reaction's path, with the learned potential OrbMol-v2, 3 runs (15 atoms): 311 to 939 s each on 16 vCPUs (AMD EPYC).", "ωB97X-D3(BJ) single points along a path, in PySCF (15 atoms): 922 s on 8 vCPUs (AMD EPYC).", "ωB97X-D3(BJ) relaxation of a complex, its vibrations, and single points in four functionals, in PySCF, 2 runs (15 atoms): 2,355 to 3,176 s each on 8 vCPUs (AMD EPYC).", "ωB97X-D3(BJ) saddle search and vibrations, and single points in four functionals, in PySCF (15 atoms): 5,494 s on 8 vCPUs (AMD EPYC).", "CCSD(T) in a triple-zeta basis, and MP2 in that and a quadruple-zeta one, in PySCF, 2 runs (13 to 15 atoms): 5,037 to 7,617 s each on 32 vCPUs (AMD EPYC).", "CCSD(T) in a triple-zeta basis, and MP2 in that and a quadruple-zeta one, in PySCF (2 atoms): 5 s on 4 vCPUs (AMD EPYC)."]}